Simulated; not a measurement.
{"material": "R-3m RbPrSe₂(10-14) on F-43m BP(110)", "family": "junctions of semiconductors and insulators", "design": {"substrate": "BP", "film": "RbPrSe2", "fit": 1}, "method": "One abrupt interface between two stoichiometric slabs in vacuum, at 0 K, with the film strained to the substrate. Indices are on the axes of each space group's standard setting. Each crystal was relaxed beforehand in r²SCAN+rVV10 in VASP. The learned potential PET-MAD ranked its faces and endings, and with D3 chose the arrangement, and but for magnetic metals and some other magnets set the film's thinning and inner displacements and each slab's far face, which DFT holds as they are. r²SCAN+rVV10 in our DFT code (PAW, 480 eV, dipole correction) relaxed up to 6 Å on each side of the interface, and the same atoms of each slab alone, for up to three pairs of endings. The values are those of the pair with the highest work of separation less the cost of its two cuts, which is the potential's less what the bare slabs gain in DFT. Band edges are those of the unstrained bulk crystals in HSE06, plus any spin–orbit shift from r²SCAN in VASP, lined up by the atoms' potentials in each slab's middle, and followed to the interface along any field there.", "check_against_measurements": {"summary": "The valence offsets were compared with published measurements on 103 pairs, whatever face was measured, and the conduction offsets on 40, many of them derived from measured gaps. They were 0.91 and 0.93 eV off (root mean square). Half of the valence offsets were within 0.38 eV, but 19 missed by over 1 eV, and the worst by 3.9 eV. Sorted afterwards, those with a face that is said to be made neutral by a partly filled plane, or with a warning of a field, did no better than predicting no change, and those with a gap of over 6 eV were about 1.2 eV off. The work and the dipole are unchecked. About a fifth of the library was added after this comparison: most of its magnets, ordered alloys and semimetals, every crystal of over 24 atoms, and those with Pr, Nd or a noble gas.", "properties": {"valence offset": {"bar": "missed, with a mean error in a change of 0.92 eV, against a bar of 0.35 and 1.76 for predicting no change", "least_change_taken_as_resolved": "0.95 eV"}, "conduction offset": {"bar": "missed, with a mean error in a change of 0.70 eV, against a bar of 0.35 and 1.42 for predicting no change", "least_change_taken_as_resolved": "0.95 eV"}}}, "known_limit": "Our DFT code often warns that a k-mesh, which is shifted off Γ, lacks the crystal's symmetry. For 107 bulk crystals with that warning, the HSE06 gaps were within 0.1 eV of VASP's. Its effect on the slabs is untested.", "warnings": ["The 4f electrons of Pr are held in the core, as for a trivalent atom, by pslibrary's PAW files with an added f projector that was set by agreement with VASP.", "In real RbPrSe₂, 4f levels can lie inside this gap, which may then be narrower, and neither code has them.", "Nothing tests how far the two crystals would react in time, or whether this interface could be grown. Other faces, endings or oxygen contents can give very different values."], "substrate": {"formula": "BP", "space_group": "F-43m", "lattice_lengths_A": [4.527, 4.527, 4.527], "face": "(110)", "cells_in_the_ending": 1, "outer_planes_before_relaxing": "BP, BP at 1.6 Å", "on_the_relaxed_bare_face": "each element's outermost atom lies at a depth of 0.0 Å for P and 0.5 Å for B", "hse06_gap_eV": 1.95, "r2scan_rvv10_gap_without_spin_orbit_coupling_eV": 1.38, "spin_orbit_coupling_included": false, "bare_ionisation_energy_eV": 6.09, "bare_electron_affinity_eV": 4.14}, "film": {"formula": "RbPrSe2", "space_group": "R-3m", "lattice_lengths_A": [4.378, 4.378, 23.768], "face": "(10-14)", "cells_in_the_ending": 1, "outer_planes_before_relaxing": "RbPrSe, Se at 0.4 Å", "on_the_relaxed_bare_face": "each element's outermost atom lies at a depth of 0.0 Å for Rb, 0.0 Å for Se and 0.4 Å for Pr", "note": "The lattice lengths are the unstrained crystal's, and the bare levels the strained film's.", "hse06_gap_eV": 2.51, "r2scan_rvv10_gap_without_spin_orbit_coupling_eV": 2.19, "spin_orbit_coupling_included": true, "bare_ionisation_energy_eV": 5.04, "bare_electron_affinity_eV": 2.52}, "fit": "1 cell of RbPrSe₂(10-14) on 3 of BP(110), with [1-210] along [001], in 43.5 Å² and 108 atoms; the film is strained by +3.4% and +2.2% in the plane and −0.8% along its normal", "values": {"valence_offset_eV": -0.89, "conduction_offset_eV": -0.33, "work_of_separation_J_per_m2": 0.73, "shortest_distance_across_A": 2.18, "interface_dipole_eV": -1.94, "alignment": "staggered (type II), with the lower conduction edge in RbPrSe₂ and the higher valence edge in BP"}, "standard_errors": {}, "definitions": {"valence_offset_eV": "The film's valence edge less the substrate's.", "conduction_offset_eV": "The film's conduction edge less the substrate's.", "work_of_separation_J_per_m2": "The energy to part the interface into two relaxed slabs, with the film still strained.", "shortest_distance_across_A": "The shortest distance between an atom of the substrate and one of the film.", "interface_dipole_eV": "How far joining raises the film's levels against the substrate's, from where a common vacuum level puts them."}, "search": ["the learned potential PET-MAD, with D3's dispersion, relaxed 32 placings, and has a work of separation of 0.78 J/m² for this one", "BP ends, before relaxing and in one cell of its face, in BP, BP at 1.6 Å", "RbPrSe₂ ends, before relaxing and in one cell of its face, in RbPrSe, Se at 0.4 Å", "the potential has no spin, and was given La in place of Pr"], "other_endings": [], "bonding": "shortest distance across 2.18 Å (Se–B, the film's atom first); contacts within 1.17 times their covalent radii and 0.7 Å of both atoms' shortest: Se–B 2.3 per nm² at 2.18 Å, Pr–P 2.3 per nm² at 2.92 Å, Rb–P 4.6 per nm² at 3.18–3.55 Å", "structure": {"cell_A": [[0.0, 4.527, 0.0], [-9.603, 0.0, 0.0], [0.0, 0.0, 53.76]], "symbols": "B P B P B P B P B P B P B P B P B P B P B P B P B P B P B P B P B P B P B P B P B P B P B P B P B P B P B P B P B P B P B P B P B P B P B P B P B P B P B P B P B P B P Se Rb Pr Se Se Rb Pr Se Se Rb Pr Se Se Rb Pr Se Se Rb Pr Se Se Rb Pr Se", "substrate_atoms": 84, "positions_from_the_learned_potential_A": [[-4.8, 2.03, 7.4], [-6.4, 1.09, 6.93], [-6.4, 0.0, 8.65], [-4.8, 3.43, 8.67], [-4.8, 2.26, 10.28], [-6.4, 1.13, 10.27], [-6.4, 0.0, 11.87], [-4.8, 3.4, 11.87], [-4.8, 2.26, 13.47], [-6.4, 1.13, 13.47], [-6.4, 0.0, 15.07], [-4.8, 3.4, 15.07], [-4.8, 2.26, 16.67], [-6.4, 1.13, 16.67], [-6.4, 0.0, 18.28], [-4.8, 3.4, 18.28], [-4.8, 2.26, 19.88], [-6.4, 1.13, 19.88], [-6.4, 0.0, 21.48], [-4.8, 3.4, 21.48], [-4.81, 2.27, 23.08], [-6.4, 1.13, 23.09], [-6.4, 0.0, 24.71], [-4.81, 3.39, 24.68], [-4.81, 2.27, 26.29], [-6.4, 1.14, 26.35], [-6.42, 4.52, 27.95], [-4.8, 3.4, 27.9], [-1.6, 2.03, 7.4], [-3.2, 1.09, 6.93], [-3.2, 0.0, 8.65], [-1.6, 3.43, 8.67], [-1.6, 2.26, 10.28], [-3.2, 1.13, 10.27], [-3.2, 0.0, 11.87], [-1.6, 3.4, 11.87], [-1.6, 2.26, 13.47], [-3.2, 1.13, 13.47], [-3.2, 0.0, 15.07], [-1.6, 3.4, 15.07], [-1.6, 2.26, 16.67], [-3.2, 1.13, 16.67], [-3.2, 0.0, 18.28], [-1.6, 3.4, 18.28], [-1.6, 2.26, 19.88], [-3.2, 1.13, 19.88], [-3.2, 0.0, 21.48], [-1.6, 3.4, 21.48], [-1.6, 2.26, 23.07], [-3.21, 1.13, 23.07], [-3.21, 4.53, 24.67], [-1.61, 3.4, 24.66], [-1.6, 2.27, 26.26], [-3.2, 1.17, 26.28], [-3.19, 4.31, 27.56], [-1.58, 3.35, 27.97], [-8.0, 2.03, 7.4], [-9.6, 1.09, 6.93], [-9.6, 0.0, 8.65], [-8.0, 3.43, 8.67], [-8.0, 2.26, 10.28], [-9.6, 1.13, 10.27], [0.0, 0.0, 11.87], [-8.0, 3.4, 11.87], [-8.0, 2.26, 13.47], [0.0, 1.13, 13.47], [0.0, 0.0, 15.07], [-8.0, 3.4, 15.07], [-8.0, 2.26, 16.67], [0.0, 1.13, 16.67], [0.0, 0.0, 18.28], [-8.0, 3.4, 18.28], [-8.0, 2.26, 19.88], [0.0, 1.13, 19.88], [0.0, 0.0, 21.48], [-8.0, 3.4, 21.48], [-8.0, 2.26, 23.07], [-9.6, 1.14, 23.07], [-9.6, 4.52, 24.65], [-8.0, 3.39, 24.66], [-7.99, 2.25, 26.25], [-0.0, 1.17, 26.24], [-0.01, 4.32, 27.52], [-8.01, 3.39, 27.84], [-1.86, 2.82, 46.83], [-4.66, 0.55, 46.77], [-9.57, 0.56, 46.47], [-7.47, 2.82, 46.48], [-9.39, 0.55, 43.58], [-2.55, 2.81, 43.49], [-7.3, 2.82, 43.51], [-5.26, 0.55, 43.33], [-7.27, 2.82, 40.47], [-0.41, 0.54, 40.29], [-5.21, 0.54, 40.29], [-3.15, 2.79, 40.11], [-5.19, 0.56, 37.3], [-7.93, 2.81, 37.12], [-3.13, 2.8, 37.12], [-1.07, 0.52, 36.94], [-3.05, 2.8, 34.13], [-5.8, 0.52, 33.79], [-0.97, 0.54, 33.95], [-8.5, 2.8, 33.65], [-1.08, 0.56, 31.04], [-3.67, 2.66, 30.8], [-8.82, 2.8, 30.57], [-6.61, 0.7, 29.96]], "relaxed_positions_A": [[-4.8, 2.03, 7.4], [-6.4, 1.09, 6.93], [-6.4, 0.0, 8.65], [-4.8, 3.43, 8.67], [-4.8, 2.26, 10.28], [-6.4, 1.13, 10.27], [-6.4, 0.0, 11.87], [-4.8, 3.4, 11.87], [-4.8, 2.26, 13.47], [-6.4, 1.13, 13.47], [-6.4, 0.0, 15.07], [-4.8, 3.4, 15.07], [-4.8, 2.26, 16.67], [-6.4, 1.13, 16.67], [-6.4, 0.0, 18.28], [-4.8, 3.4, 18.28], [-4.8, 2.26, 19.88], [-6.4, 1.13, 19.88], [-6.4, 0.0, 21.48], [-4.8, 3.4, 21.48], [-4.81, 2.27, 23.08], [-6.41, 1.13, 23.1], [-6.41, 0.01, 24.72], [-4.82, 3.39, 24.69], [-4.81, 2.27, 26.3], [-6.41, 1.14, 26.37], [-6.43, 4.5, 27.96], [-4.82, 3.36, 27.97], [-1.6, 2.03, 7.4], [-3.2, 1.09, 6.93], [-3.2, 0.0, 8.65], [-1.6, 3.43, 8.67], [-1.6, 2.26, 10.28], [-3.2, 1.13, 10.27], [-3.2, 0.0, 11.87], [-1.6, 3.4, 11.87], [-1.6, 2.26, 13.47], [-3.2, 1.13, 13.47], [-3.2, 0.0, 15.07], [-1.6, 3.4, 15.07], [-1.6, 2.26, 16.67], [-3.2, 1.13, 16.67], [-3.2, 0.0, 18.28], [-1.6, 3.4, 18.28], [-1.6, 2.26, 19.88], [-3.2, 1.13, 19.88], [-3.2, 0.0, 21.48], [-1.6, 3.4, 21.48], [-1.61, 2.26, 23.07], [-3.21, 1.14, 23.08], [-3.22, 4.52, 24.67], [-1.61, 3.4, 24.67], [-1.62, 2.26, 26.25], [-3.22, 1.16, 26.28], [-3.22, 4.28, 27.54], [-1.6, 3.32, 27.97], [-8.0, 2.03, 7.4], [-9.6, 1.09, 6.93], [-9.6, 0.0, 8.65], [-8.0, 3.43, 8.67], [-8.0, 2.26, 10.28], [-9.6, 1.13, 10.27], [0.0, 0.0, 11.87], [-8.0, 3.4, 11.87], [-8.0, 2.26, 13.47], [0.0, 1.13, 13.47], [0.0, 0.0, 15.07], [-8.0, 3.4, 15.07], [-8.0, 2.26, 16.67], [0.0, 1.13, 16.67], [0.0, 0.0, 18.28], [-8.0, 3.4, 18.28], [-8.0, 2.26, 19.88], [0.0, 1.13, 19.88], [0.0, 0.0, 21.48], [-8.0, 3.4, 21.48], [-8.0, 2.27, 23.08], [-9.61, 1.14, 23.07], [-9.61, 4.51, 24.66], [-8.0, 3.39, 24.68], [-8.01, 2.25, 26.26], [-0.02, 1.17, 26.25], [-0.03, 4.3, 27.52], [-8.02, 3.37, 27.89], [-1.71, 2.79, 46.79], [-4.51, 0.52, 46.72], [-9.43, 0.53, 46.43], [-7.32, 2.79, 46.44], [-9.24, 0.52, 43.54], [-2.4, 2.78, 43.45], [-7.15, 2.79, 43.46], [-5.11, 0.52, 43.28], [-7.12, 2.79, 40.43], [-0.27, 0.51, 40.25], [-5.06, 0.51, 40.24], [-3.0, 2.76, 40.07], [-5.04, 0.53, 37.26], [-7.79, 2.78, 37.08], [-2.98, 2.77, 37.07], [-0.92, 0.49, 36.9], [-2.93, 2.76, 34.11], [-5.7, 0.49, 33.77], [-0.88, 0.49, 33.94], [-8.41, 2.76, 33.65], [-1.0, 0.49, 31.02], [-3.61, 2.58, 30.8], [-8.73, 2.73, 30.65], [-6.59, 0.61, 30.04]], "largest_force_eV_per_A": 0.047}, "run_times": ["structure search with the learned potential PET-MAD and D3 (108 atoms): 261 s on 16 vCPUs (AMD EPYC).", "r²SCAN+rVV10 potentials and edges of a bulk crystal in our DFT code, 2 runs (2 to 4 atoms): 6 s each on 16 vCPUs (AMD EPYC, Intel Xeon).", "HSE06 band edges of a bulk crystal in our DFT code (2 atoms): 7 s on 16 vCPUs (Intel Xeon).", "HSE06 band edges of a bulk crystal in our DFT code (4 atoms): 21 s on 16 vCPUs (AMD EPYC).", "r²SCAN+rVV10 relaxation of a slab in our DFT code, 3 runs (24 to 108 atoms): 49 to 144 s each on 16 vCPUs (Intel Xeon).", "r²SCAN+rVV10 single point of a slab in our DFT code, 3 runs (24 to 108 atoms): 25 to 72 s each on 16 vCPUs (Intel Xeon)."]}